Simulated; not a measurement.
{"formula": "Rb4Zr6BCl18", "space_group": "C2/m", "property": "effective masses", "method": {"name": "r²SCAN+rVV10 without spin–orbit coupling or phonons, as the bare bands' conductivity masses, averaged over each edge's carriers at 300 K", "program": "The DFT code and BoltzTraP2 26.3.1"}, "notes": ["A carrier's mass is the harmonic mean over directions.", "The distance to the next band is the least at one k-point, among the states within 0.1 eV of the edge.", "A density-of-states mass is that of one band with both spins which would hold as many carriers.", "The moments are held in their order, which a real crystal may have lost at 300 K. Another order, even of nearly the same energy, can halve or double a heavy mass.", "Values are capped at 50 mₑ. A heavier mass is only rough, and the interpolation's noise can make it far too light.", "Coordinates of k are in the reciprocal axes of the conventional cell.", "The remaining notes are on the crystal's structure and ground state.", "r²SCAN+rVV10 can choose the wrong magnetic order, or give one to a crystal that really has none."], "caution": "Some of these results are doubtful; see the notes after them.", "structure": {"cell": {"a": 10.712, "b": 16.841, "c": 9.7, "beta": 116.08}, "sites": [["Rb", "8j", 0.0974, 0.3407, 0.315], ["Zr", "4i", 0.1171, 0, 0.8438], ["Zr", "8j", 0.1484, 0.0993, 0.1531], ["B", "2a", 0, 0, 0], ["Cl", "4g", 0, 0.2164, 0], ["Cl", "4i", 0.2505, 0, 0.681], ["Cl", "4i", 0.3283, 0, 0.334], ["Cl", "8j", 0.0364, 0.1076, 0.3346], ["Cl", "8j", 0.1846, 0.2915, 0.6713], ["Cl", "8j", 0.2071, 0.3927, 0.9984]], "relaxed_in": "r²SCAN+rVV10", "starting_structure": "a guess, made by putting other elements into another crystal's structure, and relaxing or resizing it with learned potentials"}, "values": {"electron_mass_mₑ": 50, "electron_masses_by_direction_mₑ": {"along b": 35, "at 4° from [101]": 42, "at 2° from [10−1]": "over 50"}, "electron_density_of_states_mass_mₑ": 6.8, "effective_density_of_conduction_states_at_300_K_per_cm3": 4.5e+20, "conduction_bottom_at": "zone-boundary point k = (0, 1, 0.5)", "distance_to_the_next_conduction_band_of_its_spin_eV": 1.14, "distance_to_the_conduction_bottom_of_the_other_spin_eV": 1.07, "hole_mass_mₑ": 10, "hole_masses_by_direction_mₑ": {"at 7° from c": 5.0, "at 7° from the normal to the bc plane": 12, "along b": "over 50"}, "hole_density_of_states_mass_mₑ": 5.4, "effective_density_of_valence_states_at_300_K_per_cm3": 3.1e+20, "valence_top_at": "Γ", "distance_to_the_next_valence_band_of_its_spin_eV": 0.0, "distance_to_the_valence_top_of_the_other_spin_eV": 0.1}, "ground_state": {"method": "r²SCAN+rVV10", "program": "dft", "energy_above_hull_meV_per_atom": 12, "magnetic_order": "ferromagnetic", "kind_of_order_is_decided_in_this_method": false}, "notes_on_the_results": {"notes": ["Electrons, whose edge lies at the zone-boundary point k = (0, 1, 0.5): 35.1 mₑ along b, 41.9 at 4° from [101] and 130 at 2° from [10−1], with a harmonic mean of 50.0. Their density-of-states mass, that of one band with both spins which would hold as many carriers as all their valleys do, is 6.84 mₑ. At the edge's own wavevector, the next band of its spin lies 1.21 eV higher. Among the states within 0.1 eV of the edge, that vertical distance falls to about 1.14 eV. The other spin's edge lies about 1.07 eV higher.", "Holes, whose edge lies at Γ: 5.05 mₑ at 7° from c, 12.3 at 7° from the normal to the bc plane and 59 along b, with a harmonic mean of 10.1. Their density-of-states mass, that of one band with both spins which would hold as many carriers as all their valleys do, is 5.38 mₑ. At the edge's own wavevector, the next band of its spin lies 0.13 eV lower. Among the states within 0.1 eV of the edge, that vertical distance falls to zero. The other spin's edge lies about 0.10 eV lower.", "The gap of these bands, 0.23 eV, is well under HSE06's, 0.62, so their edges may be other states than the real ones, or have other shapes.", "The remaining notes are on the crystal's structure and ground state.", "In r²SCAN+rVV10, a gap as narrow as this crystal's is often half the real one, or less."], "on_the_method": {"known_error": "We have no test on magnets or on bands as narrow as its electrons' and holes', whose masses depend strongly on the functional, and whose real carriers often hop as small polarons."}}, "run_times": {"this_property": ["r²SCAN+rVV10 single point with band energies, 4 runs (29 atoms, 60 k-points, spin-polarised): from 25 s (bands at 27 k-points) to 2.5 min (bands at 320 k-points) on 16 vCPUs (AMD EPYC), summing to 6.4 min.", "BoltzTraP2, band interpolation and Boltzmann transport (29 atoms, 6 bands, 147 irreducible k-points): 2 s on 4 vCPUs (AMD EPYC).", "Together these used 1.7 vCPU-hours."]}}